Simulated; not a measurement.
{"formula": "Lu5Os2O12", "space_group": "C2/m", "property": "effective masses", "method": {"name": "r²SCAN without spin–orbit coupling or phonons, as the bare bands' conductivity masses, averaged over each edge's carriers at 300 K", "program": "The DFT code and BoltzTraP2 26.3.1"}, "notes": ["A carrier's mass is the harmonic mean over directions.", "The distance to the next band is the least at one k-point, among the states within 0.1 eV of the edge.", "The masses are averaged over magnetic domains.", "Spin–orbit coupling on its heavy atoms can change the masses markedly.", "r²SCAN puts lutetium's filled 4f level too high, so it may form the valence top here or mix into it, where a real crystal's doesn't.", "The moments are held in their order, which a real crystal may have lost at 300 K. Another order, even of nearly the same energy, can halve or double a heavy mass.", "Values are capped at 50 mₑ. A heavier mass is only rough, and the interpolation's noise can make it far too light.", "The remaining notes are on the crystal's structure and ground state.", "The magnetic orders were compared without spin–orbit coupling, which is strong on Os, and can change which is lowest.", "r²SCAN can choose the wrong magnetic order, or give one to a crystal that really has none."], "caution": "Some of these results are doubtful; see the notes after them.", "values": {"electron_mass_mₑ": 9.1, "electron_masses_by_direction_mₑ": {"at 2° from a": 4.4, "along b": 17, "at 2° from the normal to the ab plane": 24}, "electron_density_of_states_mass_mₑ": 7.6, "effective_density_of_conduction_states_at_300_K_per_cm3": 5.3e+20, "distance_to_the_next_conduction_band_of_its_spin_eV": 0.41, "hole_mass_mₑ": 12, "hole_masses_by_direction_mₑ": {"along a": 7.1, "along b": 9.4, "normal to the ab plane": "over 50"}, "hole_density_of_states_mass_mₑ": 13, "effective_density_of_valence_states_at_300_K_per_cm3": 1.1e+21, "distance_to_the_next_valence_band_of_its_spin_eV": 0.0}, "structure": {"cell": {"a": 12.229, "b": 5.568, "c": 7.308, "beta": 107.65}, "sites": [["Lu", "2a", 0, 0, 0], ["Lu", "4i", 0.3, 0, 0.14], ["Lu", "4i", 0.3117, 0, 0.6737], ["Os", "4h", 0, 0.2208, 0.5], ["O", "4i", 0.0026, 0, 0.2934], ["O", "4i", 0.4993, 0, 0.3207], ["O", "8j", 0.1524, 0.2522, 0.0714], ["O", "8j", 0.1677, 0.2525, 0.5882]], "relaxed_in": "r²SCAN", "starting_structure": "a guess, made by putting other elements into another crystal's structure, and relaxing or resizing it with learned potentials"}, "ground_state": {"method": "r²SCAN", "program": "dft", "energy_above_hull_meV_per_atom": 0, "magnetic_order": "antiferromagnetic"}, "notes_on_the_results": {"notes": ["Holes: 7.12 mₑ along a, 9.42 along b and 85 normal to the ab plane, with a harmonic mean of 11.6. Their density-of-states mass, with all bands and valleys, is 12.7 mₑ. At the edge's own wavevector, the next band of its spin lies 0.21 eV lower. Among the states within 0.1 eV of the edge, that vertical distance falls to zero.", "HSE06 puts a band edge in another valley, so the masses may differ from these.", "The gap of these bands, 0.53 eV, is well under HSE06's, 1.47, but HSE06 can overstate the gaps of such compounds, so either may be the nearer.", "The real crystal may be a metal, without these band edges.", "The magnetic cell is twice as large as the crystal's primitive cell. That folds the bands, so the next band can be the same one, brought from another wavevector.", "The remaining notes are on the crystal's structure and ground state.", "The ground state's band edges weren't searched for again with spin–orbit coupling, so its gap with that may be too wide.", "Without a U, the gap in r²SCAN of a compound with moments on an open d shell can be several times too narrow."], "on_the_method": {"known_error": "We have no test on magnets or on bands as narrow as its electrons' and holes', whose masses depend strongly on the functional, and whose real carriers often hop as small polarons."}}, "run_times": {"this_property": ["r²SCAN single point with band energies, 9 runs (38 atoms, 120 k-points, spin-polarised): from 75 s (bands at 39 k-points) to 5.9 min (bands at 160 k-points) on 16 vCPUs (Intel Xeon), summing to 32 min.", "BoltzTraP2, band interpolation and Boltzmann transport (38 atoms, 10 bands, 366 irreducible k-points): 5 s on 4 vCPUs (AMD EPYC).", "Together these used 8.4 vCPU-hours."]}}